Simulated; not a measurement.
{"formula": "Cs2LiYBi2", "space_group": "Ibam", "property": "band gap", "method": {"name": "HSE06, without phonons or spin–orbit coupling, but for the values that name the coupling", "program": "dft", "known_error": "In our tests on 56 compounds of Tl, Pb or Bi, HSE06 without spin–orbit coupling missed the measured gap by 0.5 eV on average, and was usually too wide."}, "notes": ["HSE06's band edges were sought on its k-mesh, at points where the ground state's bands lie at or near their edges, and where its own levels pointed to a narrower gap. So a place that symmetry doesn't fix is usually taken from those bands, and is only rough.", "The change that spin–orbit coupling makes to the gap is from HSE06 made self-consistent with it.", "In our tests on 16 gaps under 4 eV, HSE06 with the coupling was 0.2 eV narrower than measured on average, and it can be 1 eV narrower in an ionic crystal.", "Coordinates of k are in the reciprocal axes of the conventional cell."], "structure": {"cell": {"a": 7.44, "b": 17.431, "c": 7.544}, "sites": [["Cs", "8j", 0.2214, 0.1794, 0], ["Li", "4a", 0, 0, 0.25], ["Y", "4b", 0.5, 0, 0.25], ["Bi", "8j", 0.2474, 0.4089, 0]], "relaxed_in": "r²SCAN+rVV10", "starting_structure": "a guess, made by putting other elements into another crystal's structure, and relaxing or resizing it with learned potentials"}, "values": {"band_gap_eV": 1.4, "gap_type": "indirect", "valence_top_at": "near k = (0.5, 0, 0)", "conduction_bottom_at": "Γ", "least_direct_gap_eV": 1.46, "least_direct_gap_at": "near k = (0.5, 0, 0)", "band_gap_with_spin_orbit_eV": 1.21, "least_direct_gap_with_spin_orbit_eV": 1.27}, "ground_state": {"method": "r²SCAN+rVV10", "program": "dft", "energy_above_hull_meV_per_atom": 14, "band_gap_eV": 1.22, "band_gap_with_spin_orbit_eV": 1.03, "magnetic_order": "none"}, "notes_on_the_results": {"notes": ["The remaining notes are on the crystal's structure and ground state.", "The crystal lies 14 meV per atom above another structure of this formula, one from our own calculations in space group P4_2/nmc."]}, "run_times": {"this_property": ["HSE06 single point with band energies (12 atoms, 32 k-points, bands at 5 k-points): 28 s on 32 vCPUs (Intel Xeon).", "HSE06 single point with band energies (12 atoms, 9 k-points, bands at 2 k-points): 10 s on 16 vCPUs (Intel Xeon).", "HSE06+SOC single point with band energies (12 atoms, 9 k-points, bands at 2 k-points): 47 s on 32 vCPUs (Intel Xeon).", "Together these used 43 vCPU-minutes."]}}